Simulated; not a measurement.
{"reaction": "Ir(Me-amd)(CO) + HCl → IrH(Me-amd)Cl(CO)", "what": "Oxidative addition in the gas: the metal inserts into the Cl–H bond of HCl.", "abbreviations": {"Me-amd": "N,N'-dimethylacetamidinate, C4H9N2"}, "about": "One reaction of two uncharged molecules in the gas. The first is a precursor for atomic layer or chemical vapour deposition, a fragment of one or the product of its earlier exchanges, and the other a co-reactant, etchant, by-product or radical that it may meet. Such reactions run where doses overlap, and are only analogues of those on a surface. The reaction was listed by rule, so the same pair may react faster in another way, and its molecules may never have been made. Each is taken as a monomer, though some, such as BH3 and many of Al's, dimerise. Formulas show which atoms are joined, and no multiple bonds.", "method": {"program": "PySCF 2.15.1, in Gaussian basis sets with density fitting. Elements beyond Kr have scalar-relativistic core potentials, and lighter ones no relativity.", "search": "The learned potential OrbMol-v2 searched each molecule's shapes, conformers and spins. It sought the path from random guesses with the bonds half made, and by drawing the free molecules together, and followed each saddle down on both sides. Isomers of one complex are taken to interconvert freely.", "structures": "The lowest few forms of each molecule and the lowest path's saddles were relaxed in ωB97X-D3(BJ), in def2-TZVP with def2-SVP on C and H. So were that path's intermediates, and the reactants' complex and the deepest one where the potential binds them by over 34 kJ/mol, in one whole spin. That functional also gave the harmonic vibrations (by finite differences), the dipoles, the Mayer bond orders and the Hirshfeld charges, whose free atoms are spherical, spin-restricted Hartree–Fock ones.", "energies": "Single points on those structures in def2-TZVPD, with no counterpoise correction. ωB97M-V is the main method, and each molecule has the spin that is lowest in it. Open shells are unrestricted, and so is a singlet saddle, pair's complex or molecule with a partly filled d shell, where ωB97X-D3(BJ) finds that lower. Those states were tested for stability only in that functional, from which the others start. The d⁰ molecules of Cr, Ru and Os were tested too, unless a doubt says otherwise, but are taken as open shells only where all four functionals prefer that by 8 kJ/mol or more, since exact exchange favours it. Other singlet molecules are restricted and untested. r²SCAN has no exact exchange, and usually puts barriers too low. Spin–orbit coupling is left out, but for the levels of free O, OH and halogen atoms, which are from separate first-order PBE0 runs in our DFT code.", "thermal_terms": "Ideal gases at 1 bar, of rigid rotors with unscaled harmonic vibrations, each in one conformer. The entropy of modes under about 100 cm⁻¹ is damped by Grimme's formula. All the methods share these terms.", "rates": "Transition-state theory from the free reactants over each saddle, with Eckart's tunnelling. That is in series with their meeting, as hard spheres 5 Å across, and with the products' parting, by detailed balance with such a meeting (or for a single product, with its falling apart at kT/h). They're forward rates, in the limit of high pressure, with any complex in a steady state. An error of 10 kJ/mol changes one eightfold at 300 °C. The shared entropies' error can be tenfold too, and isn't in the spread."}, "known_errors": ["Against measurements on small molecules, ωB97M-V missed three of our five marks. Its reaction enthalpies are off by 7 kJ/mol on average (8%) in 27 cases with no transition metal, which passed, and by 20 (24%) in 14 with one, which missed. Its 16 rates of abstraction are off threefold on average, which passed. Its 12 other rates are off twentyfold, and their changes between like cases by 106%, which missed. The worst are its only two of transition metals: Ti(NMe2)4 with NH3 is ten million times too slow, for no known reason, and Fe(CO)4 with H2, which changes spin, 20,000 times too fast. Its 20 activation energies are off by 7 kJ/mol (42%), which missed. In that order CCSD(T), which lacks that Ti case, is off by 6%, 16%, elevenfold, eightfold and 21%. Four more cases have no calculated rate. Nearly all the rates are of silanes and germanes, and none is of Mo, W, Ru, Rh or Ir, nor of an exchange between centres, a silylation, an addition to an oxo or a transfer of O.", "In 47 random cases with a rate, most of them small, a separate search from other random starts gave one over ten times higher in 1 (2%), by 300,000 times, and over ten times lower in 2.", "DFT refines only the potential's lowest saddle for a stage, unless that fails. "], "molecules": {"Ir(Me-amd)(CO)": {"spin": "singlet", "charges_e": ["Ir +0.06"], "dipole_D": 4.71, "symmetry_number": 1}, "HCl": {"spin": "singlet", "reacting_bonds": ["Cl–H 1.28 Å, order 0.99"], "charges_e": ["Cl -0.13"], "dipole_D": 1.26, "symmetry_number": 1}, "IrH(Me-amd)Cl(CO)": {"spin": "singlet", "reacting_bonds": ["Ir–Cl 2.31 Å, order 0.83", "Ir–H 1.53 Å, order 0.97"], "charges_e": ["Ir +0.24"], "dipole_D": 6.94, "symmetry_number": 1}}, "the_parted_bond_in_the_product": "Cl–H 3.03 Å, order 0.00", "reaction_enthalpy_at_298_K_kJ_mol": {"ωB97M-V": -212.2, "PW6B95-D3(BJ)": -204.6, "PBE0-D3(BJ)": -214.9, "r²SCAN-D4": -222.4, "range": "17.8 kJ/mol, 8% of their mean size", "signs": "agree"}, "of_which_zero_point_kJ_mol": 8.8, "reaction_entropy_at_298_K_J_mol_K": -148.6, "ωB97M-V_reaction_free_energy_at_1_bar_kJ_mol": {"100 °C": -156.4, "200 °C": -141.2, "300 °C": -126.1, "400 °C": -111.1}, "paths": [{"whole_spin": "singlet", "tries": 80, "path": "The lowest found. A lower one may exist.", "stages": [{"no_barrier": "On the potential the free reactants can fall together into the product with no barrier. ωB97X-D3(BJ) single points at 25 places on that approach, from +4 to -234 kJ/mol over those molecules in their lowest spins, show none over 4 kJ/mol, though one between two of them wouldn't show, and that functional and basis tend to bind more than ωB97M-V does."}], "lowest_complexes_found": [{"what": "the reactants' complex", "enthalpy_over_the_free_reactants_at_298_K_kJ_mol": {"ωB97M-V": -83.7, "PW6B95-D3(BJ)": -81.4, "PBE0-D3(BJ)": -88.6, "r²SCAN-D4": -88.4, "range": "7.2 kJ/mol, 8% of their mean size", "signs": "agree"}, "entropy_at_298_K_J_mol_K": -137.9, "parting": ["Cl–H 1.29 Å, order 0.93"], "forming": ["Ir–Cl 2.37 Å, order 0.49", "Ir–H 2.96 Å, order 0.02"], "charge_on_the_first_reactants_atoms_e": -0.22}]}], "rates": {"no_saddle": "The methods enter only by the reaction's free energy, so their agreement says nothing of the rate's error.", "°C": [100, 200, 300, 400], "log10_rate_constant_cm3_per_molecule_and_s": {"hard spheres": [-9.4, -9.4, -9.3, -9.3]}, "ωB97M-V_log10_chance_per_collision": [0.0, 0.0, 0.0, 0.0], "ωB97M-V_limited_at_300_°C_by": "the reactants' meeting, so this is only a ceiling, and the need to line up can make the real rate far lower"}, "doubts": ["A single product has to lose its energy in collisions, so at a reactor's low pressure the rate can be far lower, or the product may fall apart in another way."], "run_times": ["search over shapes, conformers and spins, with the learned potential OrbMol-v2, 3 runs (2 to 20 atoms): 10 to 141 s each on 4 vCPUs (AMD EPYC).", "ωB97X-D3(BJ) relaxations and vibrations, and single points in four functionals, in PySCF, 2 runs (18 to 20 atoms): 2,073 to 2,534 s each on 8 vCPUs (AMD EPYC).", "ωB97X-D3(BJ) relaxations and vibrations, and single points in four functionals, in PySCF (2 atoms): 8 s on 4 vCPUs (AMD EPYC).", "search for a reaction's path, with the learned potential OrbMol-v2 (20 atoms): 675 s on 16 vCPUs (AMD EPYC).", "ωB97X-D3(BJ) single points along a path, in PySCF (20 atoms): 903 s on 8 vCPUs (AMD EPYC).", "ωB97X-D3(BJ) relaxation of a complex, its vibrations, and single points in four functionals, in PySCF (20 atoms): 2,819 s on 8 vCPUs (Intel Xeon)."]}